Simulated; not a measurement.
{"material": "Fm-3m ZrO₂(111) on Fm-3m PbS(100)", "family": "junctions of semiconductors and insulators", "design": {"substrate": "PbS", "film": "ZrO2 Fm-3m", "fit": 1}, "method": "One abrupt interface between two stoichiometric slabs in vacuum, at 0 K, with the film strained to the substrate. Indices are on the axes of each space group's standard setting. Each crystal was relaxed beforehand in r²SCAN+rVV10 in VASP. The learned potential PET-MAD ranked its faces and endings, and with D3 chose the arrangement, and but for magnetic metals and some other magnets set the film's thinning and inner displacements and each slab's far face, which DFT holds as they are. r²SCAN+rVV10 in our DFT code (PAW, 480 eV, dipole correction) relaxed up to 6 Å on each side of the interface, and the same atoms of each slab alone, for up to three pairs of endings. The values are those of the pair with the highest work of separation less the cost of its two cuts, which is the potential's less what the bare slabs gain in DFT. Band edges are those of the unstrained bulk crystals in HSE06, plus any spin–orbit shift, lined up by the atoms' potentials in each slab's middle, and followed to the interface along any field there. The spin–orbit shifts of PbS are HSE06's own, on that build. They're how far the whole zone's edges move, against the mean potential, when the coupling is turned on. The spin–orbit shifts of ZrO₂ are from r²SCAN in VASP.", "check_against_measurements": {"summary": "The valence offsets were compared with published measurements on 103 pairs, whatever face was measured, and the conduction offsets on 40, many of them derived from measured gaps. They were 0.91 and 0.93 eV off (root mean square). Half of the valence offsets were within 0.38 eV, but 19 missed by over 1 eV, and the worst by 3.9 eV. Sorted afterwards, those with a face that is said to be made neutral by a partly filled plane, or with a warning of a field, did no better than predicting no change, and those with a gap of over 6 eV were about 1.2 eV off. The work and the dipole are unchecked. About a fifth of the library was added after this comparison: most of its magnets, ordered alloys and semimetals, every crystal of over 24 atoms, and those with Pr, Nd or a noble gas.", "properties": {"valence offset": {"bar": "missed, with a mean error in a change of 0.92 eV, against a bar of 0.35 and 1.76 for predicting no change", "least_change_taken_as_resolved": "0.95 eV"}, "conduction offset": {"bar": "missed, with a mean error in a change of 0.70 eV, against a bar of 0.35 and 1.42 for predicting no change", "least_change_taken_as_resolved": "0.95 eV"}}}, "known_limit": "Our DFT code often warns that a k-mesh, which is shifted off Γ, lacks the crystal's symmetry. For 107 bulk crystals with that warning, the HSE06 gaps were within 0.1 eV of VASP's. Its effect on the slabs is untested.", "warnings": ["Nothing tests how far the two crystals would react in time, or whether this interface could be grown. Other faces, endings or oxygen contents can give very different values."], "caution": "Some of these results are doubtful; see the notes after them.", "substrate": {"formula": "PbS", "space_group": "Fm-3m", "lattice_lengths_A": [5.944, 5.944, 5.944], "face": "(100)", "cells_in_the_ending": 1, "outer_planes_before_relaxing": "PbS, PbS at 3.0 Å", "on_the_relaxed_bare_face": "each element's outermost atom lies at a depth of 0.0 Å for Pb and 0.0 Å for S", "hse06_gap_eV": 0.3, "r2scan_rvv10_gap_without_spin_orbit_coupling_eV": 0.59, "spin_orbit_coupling_included": true, "bare_ionisation_energy_eV": 4.4, "bare_electron_affinity_eV": 4.1}, "film": {"formula": "ZrO2", "space_group": "Fm-3m", "lattice_lengths_A": [5.081, 5.081, 5.081], "face": "(111)", "cells_in_the_ending": 1, "outer_planes_before_relaxing": "O, Zr at 0.7 Å, O at 1.5 Å, O at 2.9 Å", "on_the_relaxed_bare_face": "each element's outermost atom lies at a depth of 0.0 Å for O and 0.8 Å for Zr", "note": "The lattice lengths are the unstrained crystal's, and the bare levels the strained film's.", "hse06_gap_eV": 5.0, "r2scan_rvv10_gap_without_spin_orbit_coupling_eV": 3.89, "spin_orbit_coupling_included": true, "bare_ionisation_energy_eV": 8.05, "bare_electron_affinity_eV": 3.06}, "fit": "5 cells of ZrO₂(111) on 3 of PbS(100), with [1-21] along [001], in 53.0 Å² and 153 atoms; the film is strained by −0.7% and −4.5% in the plane and +3.2% along its normal", "values": {"valence_offset_eV": -2.94, "conduction_offset_eV": 1.75, "work_of_separation_J_per_m2": 0.52, "shortest_distance_across_A": 2.61, "interface_dipole_eV": 0.71, "alignment": "straddling (type I), with the lower conduction edge in PbS and the higher valence edge in PbS"}, "standard_errors": {}, "definitions": {"valence_offset_eV": "The film's valence edge less the substrate's.", "conduction_offset_eV": "The film's conduction edge less the substrate's.", "work_of_separation_J_per_m2": "The energy to part the interface into two relaxed slabs, with the film still strained.", "shortest_distance_across_A": "The shortest distance between an atom of the substrate and one of the film.", "interface_dipole_eV": "How far joining raises the film's levels against the substrate's, from where a common vacuum level puts them."}, "search": ["the learned potential PET-MAD, with D3's dispersion, relaxed 32 placings, and has a work of separation of 0.55 J/m² for this one", "PbS ends, before relaxing and in one cell of its face, in PbS, PbS at 3.0 Å", "ZrO₂ ends, before relaxing and in one cell of its face, in O, Zr at 0.7 Å, O at 1.5 Å, O at 2.9 Å"], "other_endings": [], "bonding": "shortest distance across 2.61 Å (O–Pb, the film's atom first); contacts within 1.17 times their covalent radii and 0.7 Å of both atoms' shortest: Zr–S 1.9 per nm² at 2.77 Å", "structure": {"cell_A": [[4.203, 4.203, 0.0], [-8.407, 4.203, 0.0], [0.0, 0.0, 57.6]], "symbols": "Pb S Pb S Pb S Pb S Pb S Pb S Pb S Pb S Pb S Pb S Pb S Pb S Pb S Pb S Pb S Pb S Pb S Pb S Pb S Pb S Pb S Pb S Pb S Pb S O Zr O O Zr O O Zr O O Zr O O Zr O O Zr O O Zr O O Zr O O Zr O O Zr O O Zr O O Zr O O Zr O O Zr O O Zr O O Zr O O Zr O O Zr O O Zr O O Zr O O Zr O O Zr O O Zr O O Zr O O Zr O O Zr O O Zr O O Zr O O Zr O O Zr O O Zr O O Zr O O Zr O O Zr O O Zr O", "substrate_atoms": 48, "positions_from_the_learned_potential_A": [[-2.1, 6.31, 7.15], [-4.2, 4.21, 7.19], [-4.2, 4.2, 9.97], [-2.1, 6.3, 9.92], [-2.1, 6.3, 13.08], [-4.2, 4.2, 13.08], [-4.2, 4.2, 16.05], [-2.1, 6.3, 16.05], [-2.1, 6.3, 19.02], [-4.2, 4.2, 19.02], [-4.2, 4.2, 21.99], [-2.1, 6.3, 21.99], [-2.13, 6.32, 25.1], [-4.23, 4.2, 25.1], [-4.15, 4.32, 27.93], [-2.21, 6.28, 27.82], [-6.3, 6.31, 7.15], [0.01, 0.01, 7.19], [-4.2, 8.4, 9.97], [-6.3, 6.3, 9.92], [2.1, 2.1, 13.08], [0.0, 0.0, 13.08], [-0.0, 0.0, 16.05], [2.1, 2.1, 16.05], [2.1, 2.1, 19.02], [-0.0, 0.0, 19.02], [-0.0, 0.0, 21.99], [-6.3, 6.3, 21.99], [2.09, 2.11, 25.08], [0.0, 0.02, 25.0], [0.07, 0.1, 27.99], [2.06, 2.09, 27.87], [-2.1, 2.1, 7.15], [0.01, 4.21, 7.19], [0.0, 4.2, 9.97], [-2.1, 2.1, 9.92], [-2.1, 2.1, 13.08], [-0.0, 4.2, 13.08], [-0.0, 4.2, 16.05], [-2.1, 2.1, 16.05], [-2.1, 2.1, 19.02], [-0.0, 4.2, 19.02], [-0.0, 4.2, 21.99], [-2.1, 2.1, 21.99], [-2.1, 2.08, 25.1], [-0.01, 4.2, 25.09], [0.12, 4.26, 27.95], [-2.14, 2.02, 27.83], [-2.74, 4.98, 50.45], [-4.12, 3.61, 49.6], [-4.7, 5.54, 48.83], [-4.1, 3.63, 47.4], [-4.67, 5.58, 46.62], [-2.71, 5.02, 45.85], [-4.63, 5.62, 44.38], [-2.68, 5.05, 43.6], [-4.09, 3.64, 42.83], [-2.66, 5.06, 41.35], [-4.08, 3.65, 40.58], [-4.65, 5.6, 39.8], [-4.07, 3.66, 38.33], [-4.64, 5.61, 37.55], [-2.68, 5.04, 36.78], [-4.6, 5.64, 35.29], [-2.66, 5.08, 34.57], [-4.08, 3.67, 33.75], [-2.61, 5.14, 32.37], [-4.03, 3.68, 31.62], [-4.52, 5.63, 30.67], [3.14, 3.3, 50.45], [1.77, 1.93, 49.6], [1.18, 3.86, 48.83], [1.79, 1.95, 47.4], [1.22, 3.9, 46.62], [3.18, 3.34, 45.85], [1.26, 3.94, 44.38], [3.21, 3.37, 43.6], [1.8, 1.96, 42.83], [3.22, 3.38, 41.35], [1.81, 1.97, 40.58], [1.24, 3.92, 39.8], [1.82, 1.98, 38.33], [1.25, 3.93, 37.55], [3.2, 3.36, 36.78], [1.28, 3.97, 35.29], [3.23, 3.39, 34.55], [1.84, 2.0, 33.74], [3.26, 3.42, 32.24], [1.85, 2.0, 31.5], [1.27, 4.04, 30.65], [-6.1, 4.14, 50.45], [-3.28, 6.97, 49.6], [0.34, 0.5, 48.83], [-3.26, 6.99, 47.4], [0.38, 0.54, 46.62], [-6.07, 4.18, 45.85], [0.42, 0.58, 44.38], [-6.04, 4.21, 43.6], [-3.24, 7.0, 42.83], [-6.03, 4.22, 41.35], [-3.24, 7.01, 40.58], [0.4, 0.56, 39.8], [-3.23, 7.02, 38.33], [0.41, 0.57, 37.55], [-6.05, 4.2, 36.78], [0.45, 0.6, 35.3], [-6.02, 4.25, 34.56], [-3.23, 7.06, 33.74], [-6.01, 4.3, 32.28], [-3.18, 7.02, 31.57], [0.45, 0.61, 30.59], [0.62, 5.82, 50.45], [-0.75, 4.45, 49.6], [-1.34, 6.38, 48.83], [-0.73, 4.47, 47.4], [-1.3, 6.42, 46.62], [0.65, 5.86, 45.85], [-1.26, 6.46, 44.38], [0.69, 5.89, 43.6], [-0.72, 4.48, 42.83], [0.7, 5.9, 41.35], [-0.71, 4.49, 40.58], [-1.28, 6.44, 39.8], [-0.7, 4.5, 38.33], [-1.27, 6.45, 37.55], [0.68, 5.88, 36.78], [-1.25, 6.48, 35.28], [0.72, 5.91, 34.57], [-0.69, 4.48, 33.75], [-3.42, 1.74, 32.36], [-0.68, 4.54, 31.62], [-1.16, 6.5, 30.76], [-0.22, 2.46, 50.45], [-1.59, 1.09, 49.6], [-2.18, 3.02, 48.83], [-1.58, 1.11, 47.4], [-2.14, 3.06, 46.62], [-0.19, 2.5, 45.85], [-2.1, 3.1, 44.38], [-0.15, 2.53, 43.6], [-1.56, 1.12, 42.83], [-0.14, 2.54, 41.35], [-1.55, 1.13, 40.58], [-2.12, 3.08, 39.8], [-1.54, 1.14, 38.33], [-2.11, 3.09, 37.55], [-0.16, 2.52, 36.78], [-2.09, 3.12, 35.28], [-0.12, 2.54, 34.55], [-1.5, 1.13, 33.73], [-0.05, 2.56, 32.28], [-1.54, 1.18, 31.55], [-2.06, 3.2, 30.75]], "relaxed_positions_A": [[-2.1, 6.31, 7.15], [-4.2, 4.21, 7.19], [-4.2, 4.2, 9.97], [-2.1, 6.3, 9.92], [-2.1, 6.3, 13.08], [-4.2, 4.2, 13.08], [-4.2, 4.2, 16.05], [-2.1, 6.3, 16.05], [-2.1, 6.3, 19.02], [-4.2, 4.2, 19.02], [-4.2, 4.2, 21.99], [-2.1, 6.3, 21.99], [-2.11, 6.33, 25.04], [-4.25, 4.24, 25.09], [-4.11, 4.3, 27.93], [-2.21, 6.3, 27.8], [-6.3, 6.31, 7.15], [0.01, 0.01, 7.19], [-4.2, 8.4, 9.97], [-6.3, 6.3, 9.92], [2.1, 2.1, 13.08], [0.0, 0.0, 13.08], [0.0, 0.0, 16.05], [2.1, 2.1, 16.05], [2.1, 2.1, 19.02], [0.0, 0.0, 19.02], [0.0, 0.0, 21.99], [-6.3, 6.3, 21.99], [2.08, 2.11, 24.92], [0.01, 0.04, 24.98], [0.01, 0.06, 27.94], [2.0, 2.07, 28.17], [-2.1, 2.1, 7.15], [0.01, 4.21, 7.19], [0.0, 4.2, 9.97], [-2.1, 2.1, 9.92], [-2.1, 2.1, 13.08], [0.0, 4.2, 13.08], [0.0, 4.2, 16.05], [-2.1, 2.1, 16.05], [-2.1, 2.1, 19.02], [0.0, 4.2, 19.02], [0.0, 4.2, 21.99], [-2.1, 2.1, 21.99], [-2.1, 2.12, 25.04], [0.01, 4.19, 25.08], [0.07, 4.33, 27.93], [-2.15, 2.04, 27.81], [-2.73, 4.96, 50.44], [-4.11, 3.59, 49.59], [-4.69, 5.52, 48.81], [-4.09, 3.6, 47.39], [-4.66, 5.56, 46.61], [-2.7, 4.99, 45.84], [-4.62, 5.6, 44.37], [-2.67, 5.03, 43.59], [-4.08, 3.62, 42.82], [-2.66, 5.04, 41.34], [-4.07, 3.63, 40.57], [-4.64, 5.58, 39.79], [-4.06, 3.64, 38.32], [-4.63, 5.59, 37.54], [-2.67, 5.02, 36.76], [-4.52, 5.63, 35.28], [-2.64, 5.05, 34.52], [-4.13, 3.66, 33.7], [-2.6, 5.14, 32.36], [-4.03, 3.7, 31.59], [-4.41, 5.6, 30.55], [3.15, 3.28, 50.44], [1.78, 1.9, 49.59], [1.19, 3.84, 48.81], [1.8, 1.92, 47.39], [1.23, 3.88, 46.61], [3.19, 3.31, 45.84], [1.27, 3.92, 44.37], [3.22, 3.35, 43.59], [1.81, 1.94, 42.82], [3.23, 3.36, 41.34], [1.82, 1.95, 40.57], [1.25, 3.9, 39.79], [1.83, 1.96, 38.32], [1.26, 3.91, 37.54], [3.21, 3.34, 36.76], [1.3, 4.02, 35.28], [3.24, 3.37, 34.49], [1.84, 1.97, 33.98], [3.17, 3.3, 32.18], [1.9, 2.02, 30.93], [1.27, 4.11, 30.53], [-6.09, 4.12, 50.44], [-3.27, 6.95, 49.59], [0.35, 0.47, 48.81], [-3.25, 6.97, 47.39], [0.39, 0.52, 46.61], [-6.06, 4.15, 45.84], [0.43, 0.55, 44.37], [-6.03, 4.19, 43.59], [-3.24, 6.98, 42.82], [-6.02, 4.2, 41.34], [-3.23, 6.99, 40.57], [0.41, 0.54, 39.79], [-3.22, 7.0, 38.32], [0.42, 0.55, 37.54], [-6.04, 4.18, 36.76], [0.41, 0.54, 35.34], [-6.03, 4.28, 34.51], [-3.2, 7.1, 33.68], [-6.03, 4.44, 32.17], [-3.16, 7.05, 31.54], [0.39, 0.5, 30.48], [0.63, 5.8, 50.44], [-0.74, 4.43, 49.59], [-1.33, 6.36, 48.81], [-0.72, 4.45, 47.39], [-1.29, 6.4, 46.61], [0.66, 5.83, 45.84], [-1.25, 6.44, 44.37], [0.7, 5.87, 43.59], [-0.71, 4.46, 42.82], [0.71, 5.88, 41.34], [-0.7, 4.47, 40.57], [-1.27, 6.42, 39.79], [-0.69, 4.48, 38.32], [-1.26, 6.43, 37.54], [0.69, 5.86, 36.76], [-1.23, 6.43, 35.26], [0.72, 5.89, 34.52], [-0.66, 4.4, 33.7], [-3.39, 1.72, 32.35], [-0.63, 4.5, 31.59], [-1.16, 6.51, 30.78], [-0.21, 2.44, 50.44], [-1.58, 1.06, 49.59], [-2.17, 3.0, 48.81], [-1.57, 1.08, 47.39], [-2.13, 3.04, 46.61], [-0.18, 2.47, 45.84], [-2.09, 3.08, 44.37], [-0.14, 2.51, 43.59], [-1.55, 1.1, 42.82], [-0.13, 2.52, 41.34], [-1.54, 1.11, 40.57], [-2.11, 3.06, 39.79], [-1.53, 1.12, 38.32], [-2.1, 3.07, 37.54], [-0.15, 2.5, 36.76], [-2.11, 3.1, 35.26], [-0.05, 2.51, 34.51], [-1.43, 1.13, 33.67], [0.11, 2.5, 32.16], [-1.48, 1.17, 31.54], [-2.03, 3.18, 30.77]], "largest_force_eV_per_A": 0.132}, "notes_on_the_results": {"warnings": ["Spin–orbit coupling may close or invert PbS's gap, so its edges may be out by a few tenths of an eV.", "The comparison with measurements had no search of the whole zone, and took every spin–orbit shift from r²SCAN, so it doesn't test how the edges of PbS are found here."]}, "run_times": ["structure search with the learned potential PET-MAD and D3 (153 atoms): 355 s on 16 vCPUs (AMD EPYC).", "r²SCAN+rVV10 potentials and edges of a bulk crystal in our DFT code, 2 runs (2 to 3 atoms): 3 to 5 s each on 16 vCPUs (AMD EPYC).", "HSE06 band edges of a bulk crystal in our DFT code, 2 runs (2 to 3 atoms): 7 to 8 s each on 16 vCPUs (AMD EPYC, Intel Xeon).", "r²SCAN+rVV10 relaxation of a slab in our DFT code, 3 runs (48 to 153 atoms): 27 to 804 s each on 16 vCPUs (AMD EPYC).", "r²SCAN+rVV10 single point of a slab in our DFT code, 3 runs (48 to 153 atoms): 19 to 220 s each on 16 vCPUs (AMD EPYC).", "HSE06 band edges of PbS, at listed points and over the zone, in our DFT code (2 atoms): 9 s on 16 vCPUs (AMD EPYC).", "HSE06 band edges of PbS over the zone, without and with spin–orbit coupling, each started from r²SCAN, in our DFT code (2 atoms): 54 s on 16 vCPUs (Intel Xeon).", "HSE06 band edges of ZrO₂, at listed points and over the zone, in our DFT code (3 atoms): 10 s on 16 vCPUs (Intel Xeon)."]}